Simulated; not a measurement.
{"property": "nucleation of a metal on a surface: a small cluster, flat against heaped", "metal": "Ta", "atoms": 2, "substrate": "bare TiN(111), ending in Ti", "series": ["Ta clusters on bare TiN(111), ending in Ti, by the number of atoms", "Clusters of 2 atoms on bare TiN(111), ending in Ti, by the metal", "Clusters of 2 Ta atoms, by the substrate"], "slab": "The slab was cut from the bulk crystal, with 7 atomic layers, of which 4 are Ti. The lowest 3 are held at the bulk's places. A held layer of O covers its back. Its cell has 96 atoms. This slab's lowest state is magnetic in r²SCAN+rVV10, and more weakly so in RPBE, which wasn't checked against a measurement.", "method": "Plane-wave PAW DFT, with a dipole correction, a 3×3 k-mesh and 0.15 eV of Gaussian smearing, from which the energies are extrapolated to none. PBEsol (cutoff 510 eV) chose the structures. r²SCAN+rVV10 (570 eV) and RPBE (510 eV) relaxed those again wherever they give a value, with no wider search. All are on r²SCAN+rVV10's lattice. In the DFT code each final energy had a search for lower electronic states with collinear spins, which doesn't try every magnetic order. There is no spin–orbit, zero-point or thermal term, and no vibrations were calculated. The free atom is in each method's lowest state, which needn't be the real atom's.", "search": "The learned potentials PET-MAD-S v1.6.0 and PET-OMat-S v1.0.0 (with D3) and a third one relaxed 350 random, grown and altered starts, and any that split or came within 4.3 Å of its periodic image was dropped. PBEsol at 450 eV on a 2×2 k-mesh shifted off Γ began to relax 8 of their low structures, and went on with 2, of which 1 had the full settings. A potential also chose some of the relaxations' steps, but every structure here ends on DFT's own forces (at most 0.06 eV/Å, or 0.08 in the other relaxed methods).", "definitions": "A cluster is heaped if an atom sits on top of others, or stands over 1.2 Å above one and clearly further from the slab, so an upright one counts. Any other is called flat, and can be tilted, puckered or even three-dimensional. Either may be a saddle. One under which a bond of the slab has parted counts apart, as reacted. Reactions, alloying and defects weren't searched for. But for their difference, the energies are of the lower of flat and heaped, and a positive binding is a gain.", "known_errors": "This method missed our own marks against measurements. In r²SCAN+rVV10, dimers' binding on metals had a median error of 47% (0.09 eV; always guessing the measured median gives 34%), too strong in 6 of 14, with the right sign in 10 of 11 changes over 0.1 eV. Lone atoms' binding, nearly all on metals, had a median error of 26% (0.53 eV; always guessing the measured median gives 15%), too strong in 21 of 26, with the right sign in 48 of 62 changes over 0.1 eV. Whether the flat cluster of six is the lower gave the observed wetting in 50 of 59 pairs, and wrongly said 'wets' in 9 and 'does not wet' in 0, while guessing that metals alone are wetted gets 50. No nitride, silica or passivated face was among these. A search of twice the effort from another seed, on 25 random pairs of this sort, ended over 0.1 eV lower for 8 of 129 structures and as much higher for 1 (by at most 1.2 eV, or 11% of that one's binding against free atoms). It found 6 forms that the first hadn't, and missed 3. With a denser mesh (and a metal one layer thicker) or a wider sheet, the binding per atom of 12 clusters of four against free atoms moved by at most 0.09 eV (2%). Heaped less flat moved by at most 0.11 eV (10% of its mean size), but for one case whose new search missed the lowest heap, by 2.0 eV.", "doubts": ["Some of these results are doubtful; see the notes after them."], "energies_eV": {"binding per atom, against lone adatoms": {"PBEsol": 0.84, "r²SCAN+rVV10": 0.53, "RPBE": 0.65}, "binding of the last atom, against a lone adatom": {"PBEsol": 1.68, "r²SCAN+rVV10": 1.05, "RPBE": 1.29}, "energy per atom over the bulk metal": {"PBEsol": 1.47, "r²SCAN+rVV10": 1.56, "RPBE": 1.3}, "binding per atom, against free atoms": {"PBEsol": 7.47, "r²SCAN+rVV10": 6.74, "RPBE": 6.18}}, "agreement_on_the_sign": {"binding per atom, against lone adatoms": "all 3 methods agree"}, "forms_not_found": {"heaped": "The potentials' search gave no heaped structure, so DFT tried none."}, "structures_in_PBEsol": {"surface_cell_ang": [[10.35, 0.0], [-5.17, 8.96]], "flat": {"shape": "a line", "raised_atoms": 0, "distances_between_neighbours_ang": [2.42], "each_atom's_nearest_in_the_slab_ang": ["Ti 2.54, Ti 2.72, Ti 2.73", "Ti 2.47, Ti 2.81, Ti 2.81"], "heights_over_the_clean_slab's_highest_atom_but_H_ang": [2.08, 2.07], "largest_move_of_a_slab_atom_but_H_ang": 0.1, "bader_charge_e": -1.11, "atoms'_Hirshfeld_moments_muB": [0.0, 0.0], "moment_of_the_cell_muB": 2.4, "work_function_eV": 3.78, "binding_within_the_cluster_lifted_off_and_frozen_eV": 4.87, "binding_of_that_frozen_cluster_to_the_slab_eV": 10.06, "distance_to_its_periodic_image_ang": 7.9, "atoms_from_its_middle_ang": ["Ta -1.21 0.00 0.00", "Ta 1.21 0.00 0.00"], "nearest_slab_atoms_ang": ["Ti 2.46 0.00 -2.14", "Ti -2.63 0.00 -2.10", "Ti -0.10 -1.42 -2.04", "Ti -0.10 1.42 -2.04", "N 0.75 0.00 -3.26"]}}, "lone_adatom": {"binding_against_the_free_atom_eV": {"PBEsol": 6.62, "r²SCAN+rVV10": 6.21, "RPBE": 5.53}, "in_PBEsol": {"each_atom's_nearest_in_the_slab_ang": ["Ti 2.58, Ti 2.60, Ti 2.60"], "heights_over_the_clean_slab's_highest_atom_but_H_ang": [1.97], "largest_move_of_a_slab_atom_but_H_ang": 0.08, "bader_charge_e": -0.6, "atoms'_Hirshfeld_moments_muB": [1.5], "moment_of_the_cell_muB": -2.1, "work_function_eV": 4.1}}, "free_atom's_unpaired_electrons": {"PBEsol": 3.0, "r²SCAN+rVV10": 3.0, "RPBE": 3.0}, "bulk_metal_cohesive_energy_eV": {"PBEsol": 8.93, "r²SCAN+rVV10": 8.3, "RPBE": 7.48}, "clean_slab_in_PBEsol": {"work_function_eV": 4.6}, "notes_on_the_results": {"doubts": ["Under the lone adatom, the slab's own moment changed by -4 μB in PBEsol.", "Under the flat cluster, the slab's own moment changed by -5 μB in PBEsol.", "The program questioned the state or energy of the lone adatom in r²SCAN+rVV10 (unconfirmed_state), the lone adatom in RPBE (unconfirmed_state), the flat cluster in PBEsol (unconfirmed_state) and the flat cluster in r²SCAN+rVV10 (unconfirmed_state).", "The clean slab is magnetic in PBEsol, r²SCAN+rVV10 and RPBE, which may be an artefact, and the energies there include whatever of that magnetism the metal quenches."]}, "run_times": ["relaxations with a learned potential, and not DFT, 5 runs (97 to 98 atoms): 1 to 13 s each on one shared H100.", "search for a cluster's structures on the learned potential PET-MAD-S v1.6.0, 2 runs (97 to 98 atoms): 155 to 259 s each on 8 vCPUs (AMD EPYC, Intel Xeon).", "search for a cluster's structures on the learned potential PET-OMat-S v1.0.0, 2 runs (97 to 98 atoms): 219 to 277 s each on 8 vCPUs (AMD EPYC, Intel Xeon).", "PBEsol points of a first look at a cluster, in the DFT code, 4 runs (97 to 98 atoms): 108 to 205 s each on 16 vCPUs (AMD EPYC).", "PBEsol points of a first look at a cluster (first steps chosen on PET-MAD-S v1.6.0, corrected to them), in the DFT code, 4 runs (97 to 98 atoms): 181 to 479 s each on 16 vCPUs (AMD EPYC, Intel Xeon).", "PBEsol points of a first look at a cluster (first steps chosen on PET-OMat-S v1.0.0, corrected to them), in the DFT code, 8 runs (97 to 98 atoms): 126 to 458 s each on 16 vCPUs (AMD EPYC, Intel Xeon).", "PBEsol points that relax a cluster (first steps chosen on PET-OMat-S v1.0.0, corrected to them), in the DFT code, 2 runs (97 to 98 atoms): 261 to 1,507 s each on 16 vCPUs (AMD EPYC, Intel Xeon).", "PBEsol points that relax a cluster, with the search for lower states (first steps chosen on PET-OMat-S v1.0.0, corrected to them), in the DFT code, 2 runs (97 to 98 atoms): 302 to 1,577 s each on 32 vCPUs (AMD EPYC, Intel Xeon).", "r²SCAN+rVV10 points that relax a cluster, with the search for lower states (first steps chosen on PET-OMat-S v1.0.0, corrected to them), in the DFT code, 2 runs (97 to 98 atoms): 1,599 to 2,900 s each on 32 vCPUs (Intel Xeon).", "RPBE points that relax a cluster, with the search for lower states (first steps chosen on PET-OMat-S v1.0.0, corrected to them), in the DFT code, 2 runs (97 to 98 atoms): 997 to 1,709 s each on 32 vCPUs (Intel Xeon).", "PBEsol single points of a cluster lifted off its slab, with the search for lower states, in the DFT code (2 atoms): 36 s on 8 vCPUs (AMD EPYC).", "r²SCAN+rVV10 relaxation of a clean slab (96 atoms): 1,530 s on 16 vCPUs (AMD EPYC).", "PBEsol relaxation of a clean slab, 2 runs (96 atoms): 63 to 603 s each on 16 vCPUs (AMD EPYC).", "test of whether clusters break a slab's bonds, on the learned potential PET-MAD-S v1.6.0 (100 atoms): 415 s on 4 vCPUs (AMD EPYC).", "test of whether clusters break a slab's bonds, on the learned potential PET-OMat-S v1.0.0 (100 atoms): 239 s on 4 vCPUs (AMD EPYC).", "drawing of a cluster's random starts, 14 runs (97 to 102 atoms): 1 to 5 s each on 4 vCPUs (AMD EPYC, Intel Xeon).", "PBEsol points that relax a cluster (first steps chosen on PET-MAD-S v1.6.0, corrected to them), in the DFT code (97 atoms): 740 s on 16 vCPUs (Intel Xeon).", "RPBE relaxation of a clean slab, 2 runs (96 atoms): 60 to 536 s each on 16 vCPUs (AMD EPYC).", "PBEsol single point of a clean slab, with the search for lower states, in the DFT code (96 atoms): 667 s on 16 vCPUs (AMD EPYC).", "PBEsol states of a free atom in the DFT code (1 atoms): 22 s on 8 vCPUs (AMD EPYC).", "PBEsol relaxation of a bulk metal in the DFT code (1 atoms): 12 s on 8 vCPUs (AMD EPYC).", "r²SCAN+rVV10 single point of a clean slab, with the search for lower states, in the DFT code (96 atoms): 1,490 s on 16 vCPUs (AMD EPYC).", "r²SCAN+rVV10 states of a free atom in the DFT code (1 atoms): 64 s on 8 vCPUs (AMD EPYC).", "r²SCAN+rVV10 relaxation of a bulk metal in the DFT code (1 atoms): 18 s on 8 vCPUs (AMD EPYC).", "RPBE single point of a clean slab, with the search for lower states, in the DFT code (96 atoms): 552 s on 16 vCPUs (AMD EPYC).", "RPBE states of a free atom in the DFT code (1 atoms): 22 s on 8 vCPUs (AMD EPYC).", "RPBE relaxation of a bulk metal in the DFT code (1 atoms): 14 s on 8 vCPUs (AMD EPYC)."]}